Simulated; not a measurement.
{"formula": "CaNi2Al3", "space_group": "P6/mmm", "property": "Bader charges", "method": {"name": "r²SCAN, with Bader's analysis of the density", "program": "our DFT code", "known_error": "In our tests on over 100 crystals, our DFT code's and VASP's mean charges of an element differed by 0.01 e in the median, and by about 0.3 e at most, in perchlorates, where our DFT code's match a calculation with all the electrons."}, "notes": ["Sites are numbered by element in the order of the structure's list, and are given only where an element's atoms differ by 0.05 e or more.", "A Bader charge is not an oxidation state: in a salt it's usually smaller, and in an alloy it also counts how the atoms share the space.", "Our own script averages the atoms' charges, and gives any maximum of the density on a bond between two like atoms of a non-metal or metalloid to those atoms.", "Electrons between the atoms, as in an electride, count as an atom's unless the density has a maximum there."], "values": {"mean_charges_e": {"Ca": 1.35, "Ni": -2.19, "Al": 1.01}, "charges_of_unlike_sites_e": {"Al1": 0.91, "Al2": 1.06}, "mean_basin_volumes_Å3": {"Ca": 13.0, "Ni": 23.3, "Al": 12.0}}, "structure": {"cell": {"a": 9.051, "c": 4.047}, "sites": [["Ca", "1a", 0, 0, 0], ["Ca", "2d", "1/3", "2/3", 0.5], ["Ni", "6l", 0.1792, 0.3584, 0], ["Al", "3f", 0.5, 0, 0], ["Al", "6k", 0.2979, 0, 0.5]], "relaxed_in": "r²SCAN", "starting_structure": "a guess, made by putting other elements into another crystal's structure, and relaxing or resizing it with learned potentials"}, "ground_state": {"method": "r²SCAN", "program": "our DFT code", "energy_above_hull_meV_per_atom": 23, "magnetic_order": "none"}, "run_times": {"this_property": ["Our DFT code, r²SCAN single point with Bader charges (18 atoms, 432 k-points): 18 s on 16 vCPUs (AMD EPYC)."]}}